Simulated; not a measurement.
{"material": "P-3m1 Ti₂O(10-10) on P4₂/mmc PtS(110)", "family": "metals on semiconductors and insulators", "design": {"substrate": "PtS", "film": "Ti2O", "fit": 1}, "method": "One abrupt interface between two stoichiometric slabs in vacuum, at 0 K, with the film strained to the substrate. Indices are on the axes of each space group's standard setting. Each crystal was relaxed beforehand in r²SCAN+rVV10 in VASP. The learned potential PET-MAD ranked its faces and endings, and with D3 chose the arrangement, and but for magnetic metals and some other magnets set the film's thinning and inner displacements and each slab's far face, which DFT holds as they are. r²SCAN+rVV10 in our DFT code (PAW, 480 eV, dipole correction) relaxed up to 6 Å on each side of the interface, and the same atoms of each slab alone, for up to three pairs of endings. The values are those of the pair with the highest work of separation less the cost of its two cuts, which is the potential's less what the bare slabs gain in DFT. Band edges are those of the unstrained bulk crystals in HSE06, plus any spin–orbit shift from r²SCAN in VASP, lined up by the atoms' potentials in each slab's middle, and followed to the interface along any field there.", "check_against_measurements": {"summary": "The barriers were compared with published measurements on 249 pairs, whatever face was measured and with a pair's two barriers related by its measured gap, and were 0.45 eV off for electrons and 0.53 for holes (root mean square), with the largest misses on wide gaps. Their differences between two substrates under one metal beat predicting none, though for electrons only narrowly without the gaps of over 5 eV, but those between two metals on one substrate didn't: they were 0.44 eV off against 0.38, though 70% of those measured at 0.2 eV or more had the right sign. The works were compared with those of 62 pairs, mostly from liquid drops on ceramics or glass and then raised by 28% (the median by which the solid metals' calculated surface energies exceed their liquids' measured surface tensions), and were 0.76 J/m² too high on average, most of all on nitrides, SiC and diamond, and their differences were worse than predicting none (1.04 against 0.54 J/m²). The dipole is unchecked. Where two metals' barriers were calculated to differ by 0.65 eV or more, the measured difference was typically a third of that, so a ranking of metals is the calculation's, and may not hold in real contacts. The 25 electron barriers that were calculated at 0.6 eV or less, with 1.5 eV or more for holes, were 0.5 eV too low on average. About a fifth of the library was added after this comparison: most of its magnets, ordered alloys and semimetals, every crystal of over 24 atoms, and those with Pr, Nd or a noble gas. Eleven electron barriers with those metals, seven of them Cr's, were then 0.77 eV off, or 0.43 without Cr on BN, which was 2.2 eV too low. Three more were stopped unfinished.", "properties": {"electron barrier": {"bar": "missed, with an error in a change of substrate of 0.63 eV, against a bar of 0.40 and 1.31 for predicting no change", "least_change_taken_as_resolved": "0.65 eV"}, "hole barrier": {"bar": "missed, with an error in a change of substrate of 0.80 eV, against a bar of 0.40 and 1.71 for predicting no change", "least_change_taken_as_resolved": "0.8 eV"}}, "failed": {"a barrier's change between two metals on one substrate": "an error of 0.44 eV, against a bar of 0.40 and 0.38 for predicting no change", "work of separation": "an error in a change of 1.04 J/m², against a bar of 0.45 and 0.54 for predicting no change"}}, "known_limit": "Against measurements of liquid metals on crystals with a gap, this method's works of separation did worse than predicting no change. They are those of ideal, clean faces, and can be many times the measured ones, above all on diamond, SiC and nitrides.", "warnings": ["Nothing tests how far the two crystals would react in time, or whether this interface could be grown. Other faces, endings or oxygen contents can give very different values."], "caution": "Some of these results are doubtful; see the notes after them.", "substrate": {"formula": "PtS", "space_group": "P4_2/mmc", "lattice_lengths_A": [3.476, 3.476, 6.121], "face": "(110)", "cells_in_the_ending": 1, "outer_planes_before_relaxing": "Pt, S₂ at 1.2 Å, Pt₂ at 2.5 Å (the cut goes through a plane of Pt₂, and leaves it partly filled, with Pt)", "on_the_relaxed_bare_face": "each element's outermost atom lies at a depth of 0.0 Å for Pt and 0.0 Å for S", "hse06_gap_eV": 1.57, "r2scan_rvv10_gap_without_spin_orbit_coupling_eV": 0.8, "spin_orbit_coupling_included": true, "bare_ionisation_energy_eV": 6.25, "bare_electron_affinity_eV": 4.68}, "film": {"formula": "Ti2O", "space_group": "P-3m1", "lattice_lengths_A": [2.948, 2.948, 4.814], "face": "(10-10)", "cells_in_the_ending": 1, "outer_planes_before_relaxing": "Ti, Ti at 0.9 Å, O at 1.7 Å, Ti at 2.6 Å", "on_the_relaxed_bare_face": "each element's outermost atom lies at a depth of 0.0 Å for Ti and 1.6 Å for O", "note": "The lattice lengths are the unstrained crystal's, and the bare levels the strained film's.", "bare_work_function_eV": 3.91}, "fit": "2 cells of Ti₂O(10-10) on 1 of PtS(110), with [0001] along [1-10], in 30.1 Å² and 66 atoms; the film is strained by +3.8% and +2.1% in the plane and −1.7% along its normal", "values": {"electron_barrier_eV": 0.39, "hole_barrier_eV": 1.18, "work_of_separation_J_per_m2": 4.37, "shortest_distance_across_A": 2.47, "interface_dipole_eV": -1.16}, "standard_errors": {"electron_barrier_eV": 0.2, "hole_barrier_eV": 0.2, "interface_dipole_eV": 0.2}, "definitions": {"electron_barrier_eV": "The substrate's conduction edge less the Fermi level.", "hole_barrier_eV": "The Fermi level less the substrate's valence edge.", "work_of_separation_J_per_m2": "The energy to part the interface into two relaxed slabs, with the film still strained.", "shortest_distance_across_A": "The shortest distance between an atom of the substrate and one of the film.", "interface_dipole_eV": "How far joining raises the film's levels against the substrate's, from where a common vacuum level puts them.", "standard_errors": "Rough allowances for tied endings, a field in a slab, charge in r²SCAN's bands or a semimetal's gap on the k-mesh. They aren't statistical, and leave out the method's own error."}, "search": ["the learned potential PET-MAD, with D3's dispersion, relaxed 32 placings of 2 pairs of endings, and has a work of separation of 4.55 J/m² for this one", "PtS ends, before relaxing and in one cell of its face, in Pt, S₂ at 1.2 Å, Pt₂ at 2.5 Å (the cut goes through a plane of Pt₂, and leaves it partly filled, with Pt)", "Ti₂O ends, before relaxing and in one cell of its face, in Ti, Ti at 0.9 Å, O at 1.7 Å, Ti at 2.6 Å"], "other_endings": ["in the same DFT with Ti₂O ending in O, Ti at 0.9 Å, Ti at 1.7 Å, O at 2.6 Å, which ranks 1.13 J/m² behind: electron barrier 0.42 eV, hole barrier 1.14 eV, dipole −0.66 eV and work of separation 3.24 J/m², with a bare work function of 4.45 eV for Ti₂O and Ti–S nearest across (its joined cell's furthest atom, of O, moved 2.22 Å; less sure, for charge in r²SCAN's own bands, a rearranged joined cell and a rearranged bare slab)"], "bonding": "shortest distance across 2.47 Å (Ti–S, the film's atom first); contacts within 1.17 times their covalent radii and 0.7 Å of both atoms' shortest: Ti–S 13.3 per nm² at 2.47–2.53 Å, Ti–Pt 16.6 per nm² at 2.49–3.17 Å", "structure": {"cell_A": [[4.916, 0.0, 0.0], [0.0, 6.121, 0.0], [0.0, 0.0, 46.08]], "symbols": "Pt S S Pt Pt S S Pt Pt S S Pt Pt S S Pt Pt S S Pt Pt S S Pt Pt S S Pt Pt S S Pt Pt S S Pt O Ti Ti O Ti Ti O Ti Ti O Ti Ti O Ti Ti O Ti Ti O Ti Ti O Ti Ti O Ti Ti O Ti Ti", "substrate_atoms": 36, "positions_from_the_learned_potential_A": [[3.3, 5.68, 6.51], [4.71, 1.29, 6.58], [0.18, 4.38, 6.59], [1.14, 6.05, 7.94], [3.75, 2.95, 7.84], [2.42, 1.51, 9.12], [2.51, 4.54, 9.13], [3.71, 6.11, 10.32], [1.25, 3.05, 10.36], [0.0, 1.53, 11.57], [0.0, 4.59, 11.57], [1.23, 0.0, 12.79], [3.69, 3.06, 12.79], [2.46, 1.53, 14.02], [2.46, 4.59, 14.02], [3.69, 0.0, 15.25], [1.23, 3.06, 15.25], [0.0, 1.53, 16.48], [0.0, 4.59, 16.48], [1.23, 0.0, 17.71], [3.69, 3.06, 17.71], [2.46, 1.53, 18.94], [2.46, 4.59, 18.94], [3.69, 0.0, 20.17], [1.23, 3.06, 20.17], [0.0, 1.53, 21.4], [0.0, 4.59, 21.4], [1.22, 6.12, 22.61], [3.72, 3.06, 22.66], [2.46, 1.52, 23.84], [2.46, 4.59, 23.84], [3.62, 6.12, 25.11], [1.24, 3.06, 25.08], [0.02, 1.48, 26.34], [0.02, 4.63, 26.34], [3.13, 3.05, 27.11], [2.25, 0.03, 39.57], [3.26, 1.56, 38.93], [0.77, 0.04, 38.24], [2.09, 1.55, 37.29], [3.41, 0.0, 36.43], [0.77, 4.62, 35.67], [2.05, 0.02, 34.82], [3.37, 1.5, 33.96], [0.72, 6.12, 33.17], [2.02, 1.53, 32.32], [3.32, 6.1, 31.53], [0.69, 4.58, 30.64], [2.0, 6.11, 29.83], [3.27, 1.48, 29.05], [0.82, 6.11, 28.11], [2.25, 3.09, 39.57], [3.26, 4.62, 38.93], [0.77, 3.11, 38.24], [2.09, 4.61, 37.29], [3.41, 3.06, 36.43], [0.77, 1.56, 35.67], [2.05, 3.08, 34.82], [3.37, 4.56, 33.96], [0.72, 3.06, 33.17], [2.02, 4.58, 32.32], [3.33, 3.04, 31.49], [0.69, 1.51, 30.64], [1.97, 3.05, 29.89], [3.27, 4.63, 29.05], [0.78, 3.05, 28.16]], "relaxed_positions_A": [[3.3, 5.68, 6.51], [4.71, 1.29, 6.58], [0.18, 4.38, 6.59], [1.14, 6.05, 7.94], [3.75, 2.95, 7.84], [2.42, 1.51, 9.12], [2.51, 4.54, 9.13], [3.71, 6.11, 10.32], [1.25, 3.05, 10.36], [0.0, 1.53, 11.57], [0.0, 4.59, 11.57], [1.23, 0.0, 12.79], [3.69, 3.06, 12.79], [2.46, 1.53, 14.02], [2.46, 4.59, 14.02], [3.69, 0.0, 15.25], [1.23, 3.06, 15.25], [0.0, 1.53, 16.48], [0.0, 4.59, 16.48], [1.23, 0.0, 17.71], [3.69, 3.06, 17.71], [2.46, 1.53, 18.94], [2.46, 4.59, 18.94], [3.69, 0.0, 20.17], [1.23, 3.06, 20.17], [0.0, 1.53, 21.4], [0.0, 4.59, 21.4], [1.25, 6.12, 22.61], [3.71, 3.06, 22.64], [2.48, 1.51, 23.85], [2.48, 4.6, 23.85], [3.72, 6.12, 25.07], [1.25, 3.06, 25.08], [0.06, 1.48, 26.32], [0.04, 4.62, 26.33], [3.09, 3.05, 27.15], [2.18, 0.03, 39.64], [3.18, 1.56, 38.99], [0.7, 0.04, 38.3], [2.02, 1.55, 37.36], [3.34, 0.0, 36.49], [0.69, 4.62, 35.73], [1.98, 0.01, 34.89], [3.3, 1.5, 34.03], [0.63, 6.12, 33.22], [1.94, 1.53, 32.38], [3.25, 6.11, 31.57], [0.61, 4.58, 30.68], [1.93, 6.11, 29.9], [3.18, 1.47, 29.08], [0.73, 6.11, 28.17], [2.18, 3.09, 39.64], [3.18, 4.62, 38.99], [0.7, 3.1, 38.3], [2.02, 4.61, 37.36], [3.34, 3.06, 36.49], [0.69, 1.56, 35.73], [1.98, 3.07, 34.89], [3.3, 4.56, 34.03], [0.63, 3.06, 33.22], [1.94, 4.58, 32.38], [3.26, 3.05, 31.53], [0.61, 1.52, 30.68], [1.9, 3.05, 29.93], [3.18, 4.63, 29.07], [0.69, 3.05, 28.19]], "largest_force_eV_per_A": 0.052}, "notes_on_the_results": {"warnings": ["PtS's bare levels, and so the dipole, are those of its partly filled plane, and may be far from a real surface's. So may the line-up, where the crystals hardly bond.", "The Fermi level has reached r²SCAN's own conduction band, whose carriers hold it back, so the barriers are less sure. The edges are read just behind the relaxed atoms.", "Alone, the slab of PtS has rearranged, moving an atom of Pt by 1.2 Å. Its bare levels are that slab's, and the work is measured against it."]}, "run_times": ["structure search with the learned potential PET-MAD and D3 (66 atoms): 221 s on 16 vCPUs (AMD EPYC).", "r²SCAN+rVV10 potentials and edges of a bulk crystal in our DFT code (4 atoms): 8 s on 16 vCPUs (Intel Xeon).", "HSE06 band edges of a bulk crystal in our DFT code (4 atoms): 8 s on 16 vCPUs (Intel Xeon).", "r²SCAN+rVV10 relaxation of a slab in our DFT code, 5 runs (30 to 66 atoms): 58 to 325 s each on 16 vCPUs (Intel Xeon).", "r²SCAN+rVV10 single point of a slab in our DFT code, 5 runs (30 to 66 atoms): 45 to 187 s each on 16 vCPUs (AMD EPYC, Intel Xeon)."]}